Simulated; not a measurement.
{"material": "Pnma CaH₂(001) on R-3 CrI₃(0001)", "family": "junctions of semiconductors and insulators", "design": {"substrate": "CrI3", "film": "CaH2", "fit": 1}, "method": "One abrupt interface between two stoichiometric slabs in vacuum, at 0 K, with the film strained to the substrate. Indices are on the axes of each space group's standard setting. Each crystal was relaxed beforehand in r²SCAN+rVV10 in VASP. The learned potential PET-MAD ranked its faces and endings, and with D3 chose the arrangement, and but for magnetic metals and some other magnets set the film's thinning and inner displacements and each slab's far face, which DFT holds as they are. r²SCAN+rVV10 in our DFT code (PAW, 480 eV, dipole correction) relaxed up to 6 Å on each side of the interface, and the same atoms of each slab alone, for up to three pairs of endings. The values are those of the pair with the highest work of separation less the cost of its two cuts, which is the potential's less what the bare slabs gain in DFT. Band edges are those of the unstrained bulk crystals in HSE06, plus any spin–orbit shift from r²SCAN in VASP, lined up by the atoms' potentials in each slab's middle, and followed to the interface along any field there.", "check_against_measurements": {"summary": "The valence offsets were compared with published measurements on 103 pairs, whatever face was measured, and the conduction offsets on 40, many of them derived from measured gaps. They were 0.91 and 0.93 eV off (root mean square). Half of the valence offsets were within 0.38 eV, but 19 missed by over 1 eV, and the worst by 3.9 eV. Sorted afterwards, those with a face that is said to be made neutral by a partly filled plane, or with a warning of a field, did no better than predicting no change, and those with a gap of over 6 eV were about 1.2 eV off. The work and the dipole are unchecked. About a fifth of the library was added after this comparison: most of its magnets, ordered alloys and semimetals, every crystal of over 24 atoms, and those with Pr, Nd or a noble gas.", "properties": {"valence offset": {"bar": "missed, with a mean error in a change of 0.92 eV, against a bar of 0.35 and 1.76 for predicting no change", "least_change_taken_as_resolved": "0.95 eV"}, "conduction offset": {"bar": "missed, with a mean error in a change of 0.70 eV, against a bar of 0.35 and 1.42 for predicting no change", "least_change_taken_as_resolved": "0.95 eV"}}}, "known_limit": "Our DFT code often warns that a k-mesh, which is shifted off Γ, lacks the crystal's symmetry. For 107 bulk crystals with that warning, the HSE06 gaps were within 0.1 eV of VASP's. Its effect on the slabs is untested.", "warnings": ["HSE06 can miss a magnet's gap by over 1 eV. It makes those of iron(III)'s and chromium(III)'s oxides too wide, and those of manganese(II)'s compounds too narrow.", "Nothing tests how far the two crystals would react in time, or whether this interface could be grown. Other faces, endings or oxygen contents can give very different values."], "substrate": {"formula": "CrI3", "space_group": "R-3", "lattice_lengths_A": [6.891, 6.891, 19.985], "face": "(0001)", "cells_in_the_ending": 1, "outer_planes_before_relaxing": "I₃, Cr₂ at 1.6 Å", "on_the_relaxed_bare_face": "each element's outermost atom lies at a depth of 0.0 Å for I and 1.6 Å for Cr", "hse06_gap_eV": 1.48, "r2scan_rvv10_gap_without_spin_orbit_coupling_eV": 1.33, "spin_orbit_coupling_included": true, "bare_ionisation_energy_eV": 5.97, "bare_electron_affinity_eV": 4.49}, "film": {"formula": "CaH2", "space_group": "Pnma", "lattice_lengths_A": [5.885, 3.543, 6.763], "face": "(001)", "cells_in_the_ending": 1, "outer_planes_before_relaxing": "H, CaH at 0.6 Å, CaH at 1.8 Å, H at 2.4 Å", "on_the_relaxed_bare_face": "each element's outermost atom lies at a depth of 0.0 Å for H and 0.5 Å for Ca", "note": "The lattice lengths are the unstrained crystal's, and the bare levels the strained film's.", "hse06_gap_eV": 4.13, "r2scan_rvv10_gap_without_spin_orbit_coupling_eV": 3.54, "spin_orbit_coupling_included": false, "bare_ionisation_energy_eV": 5.14, "bare_electron_affinity_eV": 1.01}, "fit": "2 cells of CaH₂(001) on 1 of CrI₃(0001), with [110] along [11-20], in 41.1 Å² and 104 atoms; the film is strained by +1.4% and −2.8% in the plane and +0.7% along its normal", "values": {"valence_offset_eV": 0.67, "conduction_offset_eV": 3.32, "work_of_separation_J_per_m2": 0.32, "shortest_distance_across_A": 3.19, "interface_dipole_eV": -0.16, "alignment": "staggered (type II), with the lower conduction edge in CrI₃ and the higher valence edge in CaH₂"}, "standard_errors": {}, "definitions": {"valence_offset_eV": "The film's valence edge less the substrate's.", "conduction_offset_eV": "The film's conduction edge less the substrate's.", "work_of_separation_J_per_m2": "The energy to part the interface into two relaxed slabs, with the film still strained.", "shortest_distance_across_A": "The shortest distance between an atom of the substrate and one of the film.", "interface_dipole_eV": "How far joining raises the film's levels against the substrate's, from where a common vacuum level puts them."}, "search": ["the learned potential PET-MAD, with D3's dispersion, relaxed 32 placings, and has a work of separation of 0.41 J/m² for this one", "CrI₃ ends, before relaxing and in one cell of its face, in I₃, Cr₂ at 1.6 Å", "CaH₂ ends, before relaxing and in one cell of its face, in H, CaH at 0.6 Å, CaH at 1.8 Å, H at 2.4 Å", "the potential has no spin, and was given Al in place of Cr", "in the search, magnetic CrI₃ kept its bulk's structure throughout"], "other_endings": [], "bonding": "shortest distance across 3.19 Å (H–I, the film's atom first); contacts within 1.17 times their covalent radii and 0.7 Å of both atoms' shortest: Ca–I 4.9 per nm² at 3.37–3.39 Å", "magnetism": ["bulk CrI₃ is ferromagnetic, with 3.2 µB on Cr and 3.0 µB for each formula unit, which came lowest from 8 collinear starts in VASP's r²SCAN before it was relaxed, by 2 meV for each magnetic atom; longer and non-collinear orders weren't tried, and the real crystal's may differ", "in our DFT code's spheres, which differ from VASP's, its magnetic atoms nearest the interface have 3.1 µB on Cr, against 3.1 µB on Cr at the bare face; inside the slab they have 3.1 µB on Cr", "CrI₃'s spin–orbit shifts are for one arbitrary direction of its spins", "with spins started as in the bulk, the joined cell has 24.0 µB, and its parts 24.0"], "moments_of_the_structures_atoms_bohr_magnetons": [-0.07, -0.07, -0.07, 3.07, 3.06, -0.07, -0.07, -0.07, -0.07, -0.07, -0.07, 3.07, 3.07, -0.07, -0.07, -0.07, -0.07, -0.07, -0.07, 3.07, 3.07, -0.07, -0.07, -0.07, -0.07, -0.07, -0.07, 3.1, 3.11, -0.08, -0.07, -0.08, -0.0, 0.0, -0.0, -0.0, 0.0, -0.0, -0.0, 0.0, -0.0, -0.0, 0.0, -0.0, -0.0, -0.0, -0.0, -0.0, -0.0, -0.0, -0.0, -0.0, -0.0, -0.0, -0.0, -0.0, -0.0, -0.0, -0.0, -0.0, -0.0, -0.0, -0.0, -0.0, -0.0, -0.01, -0.0, -0.02, -0.0, 0.0, -0.0, -0.0, 0.0, -0.0, -0.0, 0.0, -0.0, -0.0, 0.0, -0.0, -0.0, -0.0, -0.0, -0.0, -0.0, -0.0, -0.0, -0.0, -0.0, -0.0, -0.0, -0.0, -0.0, -0.0, -0.0, -0.0, -0.0, -0.0, -0.0, -0.0, -0.0, -0.01, -0.0, -0.01], "structure": {"cell_A": [[6.891, 0.0, 0.0], [3.446, 5.968, 0.0], [0.0, 0.0, 60.48]], "symbols": "I I I Cr Cr I I I I I I Cr Cr I I I I I I Cr Cr I I I I I I Cr Cr I I I H Ca H H Ca H H Ca H H Ca H H Ca H H Ca H H Ca H H Ca H H Ca H H Ca H H Ca H H Ca H H Ca H H Ca H H Ca H H Ca H H Ca H H Ca H H Ca H H Ca H H Ca H H Ca H H Ca H H Ca H", "substrate_atoms": 32, "positions_from_the_learned_potential_A": [[2.23, 0.1, 7.78], [2.42, 3.98, 7.78], [5.69, 1.88, 7.78], [3.45, 1.99, 9.34], [6.89, 0.0, 9.35], [1.22, 1.89, 10.91], [4.47, 3.97, 10.91], [4.65, 0.11, 10.91], [9.12, 4.08, 14.45], [5.87, 2.0, 14.45], [5.69, 5.86, 14.45], [3.45, 5.97, 16.0], [6.89, 3.98, 16.01], [8.11, 5.86, 17.57], [7.92, 1.98, 17.57], [4.65, 4.09, 17.57], [5.68, 2.09, 21.11], [2.42, 0.01, 21.11], [2.24, 3.87, 21.11], [6.89, 3.98, 22.66], [3.45, 1.99, 22.68], [4.66, 3.88, 24.23], [7.92, 5.96, 24.23], [8.1, 2.1, 24.23], [2.23, 0.1, 27.77], [2.42, 3.98, 27.77], [5.69, 1.88, 27.77], [3.45, 1.99, 29.33], [6.89, 0.0, 29.34], [1.22, 1.89, 30.89], [4.47, 3.97, 30.89], [4.65, 0.11, 30.89], [5.88, 4.65, 52.7], [7.86, 5.5, 52.25], [1.19, 1.39, 52.26], [7.6, 3.65, 51.09], [4.38, 5.51, 50.96], [3.26, 0.2, 50.39], [7.57, 1.69, 49.46], [6.94, 4.04, 49.03], [4.97, 5.18, 48.76], [7.3, 5.82, 47.8], [1.88, 0.99, 47.51], [8.14, 3.35, 47.11], [5.55, 4.84, 46.07], [7.91, 5.47, 45.68], [1.27, 1.34, 45.38], [7.55, 3.69, 44.4], [4.35, 5.53, 44.1], [3.27, 0.2, 43.71], [7.57, 1.69, 42.67], [6.94, 4.04, 42.27], [4.97, 5.18, 41.98], [7.3, 5.82, 41.0], [1.88, 0.99, 40.7], [8.14, 3.35, 40.3], [5.55, 4.84, 39.26], [7.91, 5.47, 38.87], [1.26, 1.35, 38.62], [7.55, 3.68, 37.64], [4.35, 5.54, 37.34], [3.25, 0.2, 36.97], [7.59, 1.67, 36.03], [6.95, 4.02, 35.44], [5.01, 5.16, 35.28], [7.2, 5.86, 34.19], [1.83, 1.03, 34.09], [8.42, 3.2, 33.87], [4.16, 1.66, 52.7], [6.14, 2.51, 52.25], [2.91, 4.37, 52.26], [5.88, 0.67, 51.09], [2.66, 2.53, 50.96], [4.98, 3.18, 50.39], [9.29, 4.67, 49.46], [5.22, 1.05, 49.03], [3.24, 2.2, 48.76], [5.57, 2.84, 47.8], [3.6, 3.98, 47.51], [6.42, 0.36, 47.11], [3.83, 1.85, 46.07], [6.19, 2.48, 45.68], [2.99, 4.33, 45.38], [5.83, 0.7, 44.4], [2.63, 2.55, 44.1], [4.99, 3.18, 43.71], [9.3, 4.67, 42.67], [5.21, 1.06, 42.27], [3.25, 2.2, 41.98], [5.57, 2.84, 41.0], [3.6, 3.98, 40.7], [6.42, 0.36, 40.3], [3.83, 1.85, 39.26], [6.19, 2.48, 38.87], [2.98, 4.34, 38.62], [5.83, 0.71, 37.63], [2.63, 2.55, 37.34], [4.98, 3.19, 36.96], [9.32, 4.67, 36.04], [5.24, 1.03, 35.41], [3.3, 2.15, 35.28], [5.51, 2.88, 34.18], [3.55, 4.0, 34.11], [6.7, 0.19, 33.77]], "relaxed_positions_A": [[2.23, 0.1, 7.78], [2.42, 3.98, 7.78], [5.69, 1.88, 7.78], [3.45, 1.99, 9.34], [6.89, 0.0, 9.35], [1.22, 1.89, 10.91], [4.47, 3.97, 10.91], [4.65, 0.11, 10.91], [9.12, 4.08, 14.45], [5.87, 2.0, 14.45], [5.69, 5.86, 14.45], [3.45, 5.97, 16.0], [6.89, 3.98, 16.01], [8.11, 5.86, 17.57], [7.92, 1.98, 17.57], [4.65, 4.09, 17.57], [5.68, 2.09, 21.11], [2.42, 0.01, 21.11], [2.24, 3.87, 21.11], [6.89, 3.98, 22.66], [3.45, 1.99, 22.68], [4.66, 3.88, 24.23], [7.92, 5.96, 24.23], [8.1, 2.1, 24.23], [2.23, 0.1, 27.77], [2.42, 3.97, 27.78], [5.68, 1.88, 27.77], [3.45, 1.97, 29.33], [6.88, 0.0, 29.34], [1.2, 1.9, 30.91], [4.51, 3.98, 30.91], [4.67, 0.13, 30.93], [5.88, 4.64, 52.73], [7.86, 5.49, 52.28], [1.19, 1.39, 52.3], [7.61, 3.65, 51.12], [4.38, 5.51, 51.0], [3.26, 0.19, 50.43], [7.57, 1.68, 49.49], [6.94, 4.03, 49.06], [4.97, 5.18, 48.8], [7.3, 5.82, 47.84], [1.88, 0.99, 47.54], [8.14, 3.34, 47.15], [5.56, 4.83, 46.11], [7.92, 5.47, 45.71], [1.27, 1.34, 45.42], [7.56, 3.68, 44.43], [4.36, 5.53, 44.14], [3.27, 0.19, 43.74], [7.58, 1.69, 42.7], [6.94, 4.04, 42.31], [4.97, 5.18, 42.01], [7.3, 5.82, 41.03], [1.88, 0.99, 40.73], [8.14, 3.34, 40.34], [5.56, 4.83, 39.3], [7.92, 5.47, 38.91], [1.26, 1.35, 38.63], [7.55, 3.69, 37.63], [4.35, 5.53, 37.38], [3.26, 0.19, 36.93], [7.58, 1.68, 36.0], [6.95, 4.03, 35.46], [5.01, 5.16, 35.28], [7.2, 5.86, 34.14], [1.81, 1.03, 34.12], [8.42, 3.21, 33.8], [4.16, 1.66, 52.73], [6.14, 2.51, 52.28], [2.91, 4.37, 52.3], [5.88, 0.67, 51.12], [2.66, 2.53, 51.0], [4.98, 3.18, 50.43], [9.3, 4.67, 49.49], [5.22, 1.05, 49.06], [3.25, 2.19, 48.8], [5.58, 2.83, 47.84], [3.61, 3.98, 47.54], [6.42, 0.36, 47.15], [3.83, 1.85, 46.11], [6.19, 2.48, 45.71], [2.99, 4.33, 45.42], [5.83, 0.7, 44.43], [2.63, 2.54, 44.14], [4.99, 3.18, 43.74], [9.3, 4.67, 42.7], [5.22, 1.05, 42.31], [3.25, 2.19, 42.01], [5.58, 2.83, 41.03], [3.61, 3.98, 40.73], [6.42, 0.36, 40.34], [3.83, 1.85, 39.3], [6.19, 2.48, 38.91], [2.98, 4.33, 38.63], [5.82, 0.71, 37.62], [2.63, 2.55, 37.38], [4.98, 3.19, 36.92], [9.31, 4.67, 36.01], [5.24, 1.03, 35.44], [3.29, 2.16, 35.28], [5.52, 2.87, 34.13], [3.56, 4.0, 34.14], [6.69, 0.19, 33.74]], "largest_force_eV_per_A": 0.047}, "run_times": ["structure search with the learned potential PET-MAD and D3 (104 atoms): 172 s on 16 vCPUs (Intel Xeon).", "r²SCAN+rVV10 potentials and edges of a bulk crystal in our DFT code, 2 runs (8 to 12 atoms): 4 to 17 s each on 16 vCPUs (AMD EPYC).", "HSE06 band edges of a bulk crystal in our DFT code, 2 runs (8 to 12 atoms): 5 to 21 s each on 16 vCPUs (AMD EPYC).", "r²SCAN+rVV10 relaxation of a slab in our DFT code, 3 runs (32 to 104 atoms): 84 to 992 s each on 16 vCPUs (AMD EPYC, Intel Xeon).", "r²SCAN+rVV10 single point of a slab in our DFT code, 3 runs (32 to 104 atoms): 48 to 266 s each on 16 vCPUs (AMD EPYC, Intel Xeon)."]}